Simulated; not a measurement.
{"subject": "Diffusion of the Si vacancy along the coincidence interface of Si-terminated CoSi2(111) with Ru(0001)", "series": ["Vacancies, alone or with a guest, diffusing along the coincidence interface of Si-terminated CoSi2(111) with Ru(0001), in which the moving element changes", "Diffusion of the Si vacancy along interfaces of CoSi2 (fluorite), in which the liner or cap changes"], "method": "Plane-wave PAW r²SCAN, at a cutoff of 510 eV, with no spin–orbit coupling, zero-point energy, tunnelling or entropy. The periodic cell has 157 sites and one defect, 9.9 Å from its images. Its size is fixed, as are the atoms at its second interface, 15.3 Å away through the CoSi2 and 8.5 Å on the other side. The perfect crystal's cell has 96 sites, and meshes that are about as dense. The perfect crystal's lowest form was also relaxed in r²SCAN in a cell of 324 sites. That changes its lowest energy by -0.12 eV in r²SCAN, and the segregation energies count from there. PBEsol and RPBE take r²SCAN's change. The perfect crystal's barriers are still the smaller cell's. A learned potential proposed the defect's forms and the hops between them, some of several atoms at once, from 4.5 Å into the CoSi2, where heights are negative, to 1.0 Å beyond the interface. An optimiser of ours then relaxed on r²SCAN's forces the forms that might be lowest, and the forms and saddles of the lowest routes, aiming at 0.03 eV/Å, on 4 k-points and with a Gaussian smearing of 0.25 eV. Those runs had no spin. Hops in which atoms pass from site to site in a ring round the cell, or that take an antisite about half its width from the rest of the defect, were left out. Each relaxed hop was traced from end to end, in steps that move no atom by more than about 1 Å, so a short one may have no points but its ends and its top. No frequencies were calculated. Each energy is a single point on 27 k-points, with a search for lower electronic states, extrapolated from a smearing of 0.15 eV. There the program solves a few k-points and interpolates to the rest, and the search's trials take a coarser mesh. The other methods are such single points on r²SCAN's deciding structures, on 27 k-points, scaled to their own volume of CoSi2: PBEsol (390 eV, lengths × 0.9993) and RPBE (390 eV, lengths × 1.0144). Lengths, charges and moments are r²SCAN's. A route is a chain of hops that carries the defect on without end, at least partly along the named direction, and its migration barrier is its highest point over that defect's lowest form. Either element could hop into the vacancy, making antisites near it (up to three in the search's starts), so the defect is any such group that lacks one Si atom, and it travels whole. Routes that need a second vacancy are left out. The clean interface has the crystal's composition, and a strongly bound defect may mean that a real one doesn't. Each migration barrier counts from the lowest state in its own cell, so where the interface binds the mover it can have a higher one than the crystal and still carry more.", "known_errors": "In random cases without a gap, a second search, twice as hard and on another potential, changed the easiest direction's value by 0.03 eV on average (2% of the mean value), and by over 0.1 eV in 4 of 32, and the other direction's by 0.02 eV on average (1% of the mean value), and by over 0.1 eV in 3 of 32. In tests, mostly of metals' grain boundaries, a new search in a cell of about twice the area changed the easiest direction's value by 0.15 eV on average (8% of the mean value), and by over 0.1 eV in 7 of 12, and the other direction's by 0.13 eV on average (6% of the mean value), and by over 0.1 eV in 3 of 11. One ordered boundary or interface at 0 K isn't a real one, which is more disordered and has many routes. ", "lab_check": "This sort missed its lab check, of activation energies along wires' interfaces. Differences between liners or caps were off by 0.39 eV, or 128% of their measured size. Real liners and caps are often amorphous, and ours are crystals.", "clean_interface": {"method": "r²SCAN", "surface_cells_of_wire_and_partner": [7, 13], "angle_between_their_shortest_lattice_vectors_deg": 5.2, "wire_strain_percent": 0, "partner_principal_strains_percent": [2.0, 2.0], "wire_thickness_A": 15.3, "partner_thickness_A": 8.5, "wire_atoms_in_a_full_layer": 21, "wire_atoms_added_at_the_interface": 0, "wires_outer_layers": [{"atoms": 21, "spacing_from_the_partners_first_layer_A": 2.6}], "pairs_across_the_interface": {"Co-Ru": {"shortest_A": 2.7, "within_3.26_A": {"pairs_per_nm2": 17.5, "mean_A": 2.77}}, "Si-Ru": {"shortest_A": 2.28, "within_3.08_A": {"pairs_per_nm2": 29.2, "mean_A": 2.61}}}, "a_layer_of_the_wire": "It has 3 planes, over which its values are means. The outermost plane is 1.89 Å from the partner's first layer.", "work_of_separation_J_m2": 3.85, "work_of_parting_one_layer_within_the_wire_J_m2": 3.13, "found_by": "learned potentials' searches over translations and the number of the wire's formula units, with the lowest forms relaxed in r²SCAN. The orientation and termination were chosen, and the interface was kept sharp."}, "in_the_perfect_crystal": [{"defect": "the Si vacancy", "searched": {"PET-MAD": {"starts": 70, "forms": 35, "paths": 66}, "r²SCAN": {"forms": 8, "paths": 1, "further_tops_looked_at": 3}}, "forms": [{"form": "A", "emptiest_Si_site_before_it_was_emptied": {"neighbours_A": {"Co": [2.3, 2.3, 2.3, 2.3], "Si": [2.66, 2.66, 2.66, 2.66, 2.66, 2.66]}, "next_atom_beyond_those_A": 3.76, "Voronoi_volume_A3": 13.5}, "nearest_atom_to_that_site_now_A": 2.15, "over_the_lowest_form_eV": {"r²SCAN": 0.0}}, {"form": "B", "antisites": ["Co on Si, 2.3 Å from the empty site"], "element_of_the_empty_site": "Co", "emptiest_Co_site_before_it_was_emptied": {"neighbours_A": {"Si": [2.3, 2.3, 2.3, 2.3, 2.3, 2.3, 2.3, 2.3]}, "next_atom_beyond_those_A": 3.76, "Voronoi_volume_A3": 10.6}, "nearest_atom_to_that_site_now_A": 2.14, "over_the_lowest_form_eV": {"r²SCAN": 0.69}}, {"form": "C", "atoms_between_sites": ["Co"], "element_of_the_empty_site": "Co", "emptiest_Co_site_before_it_was_emptied": {"neighbours_A": {"Si": [2.3, 2.3, 2.3, 2.3, 2.3, 2.3, 2.3, 2.3]}, "next_atom_beyond_those_A": 3.76, "Voronoi_volume_A3": 10.6}, "nearest_atom_to_that_site_now_A": 2.27, "host_atoms_well_off_their_sites": 1, "over_the_lowest_form_eV": {"r²SCAN": 0.75}}, {"form": "D", "antisites": ["Co on Si, 4.4 Å from the empty site"], "element_of_the_empty_site": "Co", "emptiest_Co_site_before_it_was_emptied": {"neighbours_A": {"Si": [2.3, 2.3, 2.3, 2.3, 2.3, 2.3, 2.3, 2.3]}, "next_atom_beyond_those_A": 3.76, "Voronoi_volume_A3": 10.6}, "nearest_atom_to_that_site_now_A": 2.28, "over_the_lowest_form_eV": {"r²SCAN": 0.75}}, {"form": "E", "atoms_between_sites": ["Co"], "element_of_the_empty_site": "Co", "emptiest_Co_site_before_it_was_emptied": {"neighbours_A": {"Si": [2.3, 2.3, 2.3, 2.3, 2.3, 2.3, 2.3, 2.3]}, "next_atom_beyond_those_A": 3.76, "Voronoi_volume_A3": 10.6}, "nearest_atom_to_that_site_now_A": 2.23, "host_atoms_well_off_their_sites": 1, "over_the_lowest_form_eV": {"r²SCAN": 1.16}}, {"form": "F", "antisites": ["Co on Si, 4.6 Å from the empty site", "Si on Co, 2.3 Å from the empty site"], "element_of_the_empty_site": "Si", "emptiest_Si_site_before_it_was_emptied": {"neighbours_A": {"Co": [2.3, 2.3, 2.3, 2.3], "Si": [2.66, 2.66, 2.66, 2.66, 2.66, 2.66]}, "next_atom_beyond_those_A": 3.76, "Voronoi_volume_A3": 13.5}, "nearest_atom_to_that_site_now_A": 1.99, "over_the_lowest_form_eV": {"r²SCAN": 1.93}}, {"form": "G", "emptiest_Si_site_before_it_was_emptied": {"neighbours_A": {"Co": [2.3, 2.3, 2.3, 2.3], "Si": [2.66, 2.66, 2.66, 2.66, 2.66, 2.66]}, "next_atom_beyond_those_A": 3.76, "Voronoi_volume_A3": 13.5}, "nearest_atom_to_that_site_now_A": 2.07, "host_atoms_well_off_their_sites": 1, "over_the_lowest_form_eV": {"r²SCAN": 2.36}}, {"form": "H", "antisites": ["Co on Si, 3.8 Å from the empty site", "Si on Co, 4.4 Å from the empty site"], "element_of_the_empty_site": "Si", "emptiest_Si_site_before_it_was_emptied": {"neighbours_A": {"Co": [2.3, 2.3, 2.3, 2.3], "Si": [2.66, 2.66, 2.66, 2.66, 2.66, 2.66]}, "next_atom_beyond_those_A": 3.76, "Voronoi_volume_A3": 13.5}, "nearest_atom_to_that_site_now_A": 2.13, "over_the_lowest_form_eV": {"r²SCAN": 2.61}}], "main_hops": [{"hop": 1, "between_forms": ["A", "A"], "atoms_that_move_A": [["Si", 2.74]], "Si_at_the_top": {"neighbours_A": {"Co": [2.1, 2.1]}, "next_atom_beyond_those_A": 2.74, "Voronoi_volume_A3": 15.8, "Bader_charge_e": 0.88}, "top_over_its_two_ends_eV": {"r²SCAN": [1.91, 1.91]}, "top_over_the_lowest_form_eV": {"r²SCAN": 1.91}}], "lowest_route_in_any_direction": {"hops_in_a_repeat": 2, "repeat_A": 3.76, "highest_hop": 1, "migration_barrier_eV": {"r²SCAN": 1.91, "PBEsol": 1.73, "RPBE": 1.64}}}], "at_the_interface": [{"defect": "the Si vacancy", "searched": {"PET-MAD": {"starts": 795, "forms": 258, "paths": 313}, "r²SCAN": {"forms": 10, "paths": 7, "further_tops_looked_at": 14}}, "forms": [{"form": "A", "emptiest_Si_site_before_it_was_emptied": {"height_A": -0.96, "neighbours_A": {"Co": [2.2, 2.23, 2.41], "Ru": [2.28, 2.74, 2.84], "Si": [2.51, 2.66, 2.71]}, "next_atom_beyond_those_A": 3.28, "Voronoi_volume_A3": 13.1}, "nearest_atom_to_that_site_now_A": 1.86, "over_the_lowest_form_eV": {"r²SCAN": 0.0}}, {"form": "B", "emptiest_Si_site_before_it_was_emptied": {"height_A": -0.96, "neighbours_A": {"Co": [2.2, 2.23, 2.41], "Ru": [2.28, 2.74, 2.84], "Si": [2.51, 2.66, 2.71]}, "next_atom_beyond_those_A": 3.28, "Voronoi_volume_A3": 13.1}, "nearest_atom_to_that_site_now_A": 1.88, "over_the_lowest_form_eV": {"r²SCAN": 0.01}}, {"form": "C", "emptiest_Si_site_before_it_was_emptied": {"height_A": -2.53, "neighbours_A": {"Co": [2.24, 2.27, 2.28, 2.49], "Si": [2.51, 2.51, 2.53, 2.65, 2.69, 2.72]}, "next_atom_beyond_those_A": 3.65, "Voronoi_volume_A3": 13.0}, "nearest_atom_to_that_site_now_A": 2.07, "over_the_lowest_form_eV": {"r²SCAN": 0.11}}, {"form": "D", "emptiest_Si_site_before_it_was_emptied": {"height_A": -4.06, "neighbours_A": {"Co": [2.23, 2.3, 2.31, 2.31], "Si": [2.61, 2.61, 2.61, 2.65, 2.69, 2.75]}, "next_atom_beyond_those_A": 3.66, "Voronoi_volume_A3": 13.3}, "nearest_atom_to_that_site_now_A": 1.89, "over_the_lowest_form_eV": {"r²SCAN": 0.13}}, {"form": "E", "emptiest_Si_site_before_it_was_emptied": {"height_A": -2.39, "neighbours_A": {"Co": [2.26, 2.31, 2.31, 2.31], "Si": [2.61, 2.61, 2.61, 2.78, 2.78, 2.78], "Ru": [2.79]}, "next_atom_beyond_those_A": 3.71, "Voronoi_volume_A3": 13.0}, "nearest_atom_to_that_site_now_A": 2.13, "over_the_lowest_form_eV": {"r²SCAN": 0.28}}, {"form": "F", "emptiest_Si_site_before_it_was_emptied": {"height_A": -2.38, "neighbours_A": {"Co": [2.29, 2.31, 2.36, 2.42], "Si": [2.58, 2.63, 2.64, 2.66, 2.71, 2.75]}, "next_atom_beyond_those_A": 3.56, "Voronoi_volume_A3": 13.6}, "nearest_atom_to_that_site_now_A": 2.1, "over_the_lowest_form_eV": {"r²SCAN": 0.47}}, {"form": "G", "emptiest_Si_site_before_it_was_emptied": {"height_A": -2.53, "neighbours_A": {"Co": [2.24, 2.27, 2.28, 2.49], "Si": [2.51, 2.51, 2.53, 2.65, 2.69, 2.72]}, "next_atom_beyond_those_A": 3.65, "Voronoi_volume_A3": 13.0}, "nearest_atom_to_that_site_now_A": 2.01, "host_atoms_well_off_their_sites": 2, "over_the_lowest_form_eV": {"r²SCAN": 0.56}}, {"form": "H", "emptiest_Si_site_before_it_was_emptied": {"height_A": -2.38, "neighbours_A": {"Co": [2.29, 2.31, 2.36, 2.42], "Si": [2.58, 2.63, 2.64, 2.66, 2.71, 2.75]}, "next_atom_beyond_those_A": 3.56, "Voronoi_volume_A3": 13.6}, "nearest_atom_to_that_site_now_A": 1.89, "host_atoms_well_off_their_sites": 1, "over_the_lowest_form_eV": {"r²SCAN": 0.79}}], "main_hops": [{"hop": 1, "between_forms": ["A", "H"], "atoms_that_move_A": [["Si", 1.93]], "Si_at_the_top": {"height_A": -1.04, "neighbours_A": {"Co": [2.18, 2.21]}, "next_atom_beyond_those_A": 2.49, "Voronoi_volume_A3": 14.6, "Bader_charge_e": 0.56}, "top_over_its_two_ends_eV": {"r²SCAN": [1.02, 0.23]}, "top_over_the_lowest_form_eV": {"r²SCAN": 1.02}}, {"hop": 2, "between_forms": ["A", "F"], "atoms_that_move_A": [["Si", 2.78]], "Si_at_the_top": {"height_A": -1.09, "neighbours_A": {"Co": [2.14, 2.17], "Ru": [2.3]}, "next_atom_beyond_those_A": 2.83, "Voronoi_volume_A3": 15.4, "Bader_charge_e": 0.95}, "top_over_its_two_ends_eV": {"r²SCAN": [1.22, 0.76]}, "top_over_the_lowest_form_eV": {"r²SCAN": 1.22}}, {"hop": 3, "between_forms": ["D", "C"], "atoms_that_move_A": [["Si", 2.79]], "Si_at_the_top": {"height_A": -2.62, "neighbours_A": {"Co": [2.16, 2.26, 2.38], "Si": [2.5, 2.5]}, "next_atom_beyond_those_A": 2.97, "Voronoi_volume_A3": 15.5, "Bader_charge_e": 0.45}, "top_over_its_two_ends_eV": {"r²SCAN": [1.14, 1.16]}, "top_over_the_lowest_form_eV": {"r²SCAN": 1.27}}, {"hop": 4, "between_forms": ["D", "C"], "atoms_that_move_A": [["Si", 2.86]], "Si_at_the_top": {"height_A": -2.89, "neighbours_A": {"Co": [2.12, 2.13]}, "next_atom_beyond_those_A": 2.49, "Voronoi_volume_A3": 15.6, "Bader_charge_e": 0.73}, "top_over_its_two_ends_eV": {"r²SCAN": [1.38, 1.41]}, "top_over_the_lowest_form_eV": {"r²SCAN": 1.51}}], "lowest_route_along_[-101]": {"hops_in_a_repeat": 7, "repeat_A": {"[-101]": 9.4, "[1-21]": 3.26}, "highest_hop": 4, "migration_barrier_eV": {"r²SCAN": 1.51, "PBEsol": 1.3, "RPBE": 1.15}}, "lowest_route_along_[1-21]": {"hops_in_a_repeat": 7, "repeat_A": {"[-101]": 9.4, "[1-21]": 3.26}, "highest_hop": 4, "migration_barrier_eV": {"r²SCAN": 1.51, "PBEsol": 1.3, "RPBE": 1.15}}}], "result": {"in the perfect crystal": {"migration_barrier_eV": {"r²SCAN": 1.91, "PBEsol": 1.73, "RPBE": 1.64}}, "along [-101]": {"migration_barrier_eV": {"r²SCAN": 1.51, "PBEsol": 1.3, "RPBE": 1.15}}, "along [1-21]": {"migration_barrier_eV": {"r²SCAN": 1.51, "PBEsol": 1.3, "RPBE": 1.15}}, "segregation_energy_eV_negative_if_bound": {"r²SCAN": -0.49, "PBEsol": -0.48, "RPBE": -0.33}, "easiest_top_over_the_lowest_state_in_the_perfect_crystal_eV": {"r²SCAN": 1.03, "PBEsol": 0.82, "RPBE": 0.83}, "easiest_direction_less_the_perfect_crystal_eV": {"r²SCAN": -0.4, "PBEsol": -0.43, "RPBE": -0.49}, "agreement": "The methods agree on the sign. In r²SCAN, PBEsol and RPBE the migration barrier is lower along the interface. They span 0.09 eV, or 18% of the largest.", "with_the_segregation_energy_counted": {"about": "That difference plus the segregation energy is the change in the activation energy of the flux that this defect carries, while it's dilute and in equilibrium with the perfect crystal. A strongly bound one soon fills its sites, and then gains less. Another defect may carry more.", "easiest_direction_less_the_perfect_crystal_eV": {"r²SCAN": -0.89, "PBEsol": -0.91, "RPBE": -0.81}, "agreement": "The methods agree on the sign. In r²SCAN, PBEsol and RPBE that flux has a lower activation energy along the interface. They span 0.10 eV, or 11% of the largest."}, "log10_rates": {"about": "The common logarithm of (kT/h) exp(−E/kT), per second, with that migration barrier as E. The prefactor is assumed, and entropies and correlation are left out, so it may be off by a few powers of ten. It's for a defect that is already there.", "at_100_C": {"easiest direction": {"r²SCAN": -7.5, "PBEsol": -4.7, "RPBE": -2.6, "spread": 4.9}, "perfect crystal": {"r²SCAN": -12.9, "PBEsol": -10.5, "RPBE": -9.3, "spread": 3.6}}, "at_400_C": {"easiest direction": {"r²SCAN": 1.8, "PBEsol": 3.4, "RPBE": 4.5, "spread": 2.7}, "perfect crystal": {"r²SCAN": -1.2, "PBEsol": 0.2, "RPBE": 0.9, "spread": 2.1}}}}, "structures": {"of": "the Si vacancy, at the interface, relaxed in r²SCAN", "cell_A": [[9.3964, 3.255, 0.0], [-7.5171, 6.51, 0.0], [5.6379, -1.085, 23.7908]], "interface_at_z_A": 11.9, "symbols": "Co Co Co Co Co Co Co Ru Ru Ru Ru Ru Ru Ru Ru Ru Ru Ru Ru Ru Si Si Si Si Si Si Si Si Si Si Si Si Si Si Co Co Co Co Co Co Co Co Co Co Co Co Co Co Co Co Co Co Co Co Co Co Co Co Co Co Co Co Ru Ru Ru Ru Ru Ru Ru Ru Ru Ru Ru Ru Ru Ru Ru Ru Ru Ru Ru Ru Ru Ru Ru Ru Ru Ru Ru Ru Ru Ru Ru Ru Ru Ru Ru Ru Ru Ru Ru Si Si Si Si Si Si Si Si Si Si Si Si Si Si Si Si Si Si Si Si Si Si Si Si Si Si Si Si Si Si Si Si Si Si Si Si Si Si Si Si Si Si Si Si Si Si Si Si Si Si Si Si Si Si Si", "lowest_form_A": [[5.69, 7.6, 21.93], [11.17, 4.37, 21.52], [-0.04, 4.4, 21.93], [5.6, 1.03, 21.93], [3.75, 4.34, 21.36], [9.46, 1.16, 21.52], [7.53, 4.24, 21.52], [6.15, 7.72, 19.24], [7.74, 5.47, 19.13], [9.39, 3.26, 19.7], [3.37, 7.49, 19.08], [4.96, 5.23, 18.98], [6.66, 3.1, 19.08], [8.29, 0.73, 19.13], [2.38, 4.94, 18.98], [3.91, 2.86, 18.98], [5.48, 0.58, 19.24], [-0.38, 4.73, 19.24], [1.21, 2.44, 19.08], [12.13, 3.57, 19.13], [-1.89, 5.43, 21.04], [3.79, 1.95, 21.06], [1.66, 5.5, 21.06], [7.39, 1.99, 21.03], [5.8, 5.58, 21.06], [11.48, 2.16, 21.03], [9.28, 5.62, 21.03], [13.09, 3.25, 22.63], [1.9, 3.27, 22.48], [7.53, 0.05, 22.63], [5.6, 3.27, 22.48], [3.75, 6.48, 22.48], [9.39, 3.26, 22.49], [7.54, 6.47, 22.63], [1.91, 7.56, 1.09], [7.5, 4.38, 1.09], [-3.68, 4.34, 1.0], [1.95, 1.12, 1.1], [0.02, 4.4, 0.99], [-1.88, 7.58, 0.98], [3.78, 4.36, 0.98], [3.85, 6.54, 4.12], [9.48, 3.29, 4.13], [-1.79, 3.29, 4.16], [-3.66, 6.53, 4.17], [1.97, 3.29, 4.12], [0.07, 6.53, 4.13], [5.7, 3.29, 4.09], [5.72, 5.48, 7.23], [3.93, 8.77, 7.24], [0.16, 2.23, 7.23], [-1.72, 5.44, 7.3], [3.91, 2.23, 7.25], [2.02, 5.44, 7.22], [7.6, 2.19, 7.12], [7.69, 4.35, 10.06], [5.86, 7.59, 10.45], [2.1, 1.35, 10.5], [0.28, 4.39, 10.57], [5.8, 1.03, 10.44], [3.91, 4.39, 10.56], [2.08, 7.76, 10.05], [4.75, 8.38, 12.85], [6.27, 6.23, 12.88], [7.86, 3.95, 12.75], [1.98, 8.1, 12.75], [3.56, 5.8, 12.97], [5.06, 3.73, 12.97], [6.73, 1.44, 12.86], [0.82, 5.56, 12.94], [2.37, 3.39, 12.8], [3.98, 1.21, 12.84], [-1.92, 5.45, 12.4], [-0.28, 3.21, 12.92], [1.28, 0.94, 12.89], [6.21, 7.8, 14.92], [7.77, 5.5, 14.92], [9.34, 3.23, 14.9], [3.41, 7.55, 14.92], [5.06, 5.3, 14.99], [6.66, 3.0, 14.92], [0.69, 7.26, 14.93], [2.24, 4.96, 14.98], [3.84, 2.72, 14.96], [5.48, 0.46, 14.93], [-0.53, 4.75, 14.98], [1.11, 2.46, 14.95], [2.73, 0.23, 14.92], [4.74, 8.43, 17.07], [6.36, 6.23, 17.04], [7.96, 3.91, 17.04], [9.5, 1.7, 17.04], [3.56, 5.97, 16.95], [5.22, 3.66, 16.94], [6.78, 1.42, 17.07], [0.8, 5.67, 17.04], [2.41, 3.37, 16.97], [4.06, 1.14, 17.04], [-1.92, 5.43, 17.11], [-0.32, 3.16, 17.08], [10.64, 4.12, 17.05], [-5.6, 5.44, 0.37], [0.03, 2.18, 0.37], [-1.86, 5.44, 0.14], [3.8, 2.2, 0.18], [1.9, 5.42, 0.18], [0.03, 8.69, 0.37], [5.64, 5.45, 0.18], [9.43, 3.27, 1.84], [-1.82, 3.29, 1.85], [-3.71, 6.5, 1.85], [1.91, 3.31, 1.81], [0.01, 6.52, 1.83], [5.64, 3.25, 1.8], [3.83, 6.52, 1.82], [-3.67, 4.37, 3.34], [1.98, 1.11, 3.39], [0.08, 4.37, 3.33], [-1.81, 7.62, 3.33], [3.83, 4.38, 3.32], [1.96, 7.62, 3.38], [7.6, 4.38, 3.38], [3.85, 8.71, 4.92], [0.1, 2.21, 4.91], [-1.78, 5.45, 4.96], [3.85, 2.2, 4.92], [1.97, 5.46, 4.9], [7.59, 2.2, 4.85], [5.72, 5.46, 4.9], [-1.76, 3.29, 6.46], [-3.59, 6.56, 6.47], [2.03, 3.29, 6.42], [0.12, 6.51, 6.43], [5.74, 3.32, 6.4], [3.88, 6.58, 6.43], [9.53, 3.31, 6.42], [5.78, 7.63, 8.06], [2.04, 1.19, 8.06], [0.18, 4.38, 8.09], [5.76, 1.1, 8.05], [3.89, 4.39, 8.08], [2.0, 7.64, 7.84], [7.64, 4.38, 7.85], [0.21, 2.27, 9.52], [-1.62, 5.4, 9.58], [3.95, 2.28, 9.54], [2.07, 5.47, 9.53], [7.64, 2.18, 9.36], [5.74, 5.44, 9.52], [3.96, 8.86, 9.49], [7.74, 6.39, 10.96], [3.86, -0.02, 10.9], [0.34, 6.74, 10.99], [6.02, 3.23, 10.96], [3.85, 6.74, 10.91], [9.51, 3.34, 10.97]], "top_of_the_easiest_route_A": [[5.69, 7.6, 21.93], [11.17, 4.37, 21.52], [-0.04, 4.4, 21.93], [5.6, 1.03, 21.93], [3.75, 4.34, 21.36], [9.46, 1.16, 21.52], [7.53, 4.24, 21.52], [6.15, 7.72, 19.24], [7.74, 5.47, 19.13], [9.39, 3.26, 19.7], [3.37, 7.49, 19.08], [4.96, 5.23, 18.98], [6.66, 3.1, 19.08], [8.29, 0.73, 19.13], [2.38, 4.94, 18.98], [3.91, 2.86, 18.98], [5.48, 0.58, 19.24], [-0.38, 4.73, 19.24], [1.21, 2.44, 19.08], [12.13, 3.57, 19.13], [-1.89, 5.43, 21.04], [3.79, 1.95, 21.06], [1.66, 5.5, 21.06], [7.39, 1.99, 21.03], [5.8, 5.58, 21.06], [11.48, 2.16, 21.03], [9.28, 5.62, 21.03], [13.09, 3.25, 22.63], [1.9, 3.27, 22.48], [7.53, 0.05, 22.63], [5.6, 3.27, 22.48], [3.75, 6.48, 22.48], [9.39, 3.26, 22.49], [7.54, 6.47, 22.63], [1.84, 7.52, 1.08], [7.43, 4.33, 1.08], [-3.74, 4.31, 0.98], [1.88, 1.09, 1.08], [-0.05, 4.36, 0.98], [-1.96, 7.54, 0.98], [3.72, 4.33, 0.98], [3.7, 6.5, 4.14], [9.35, 3.22, 4.1], [-1.94, 3.19, 4.12], [-3.82, 6.44, 4.15], [1.81, 3.2, 4.12], [-0.06, 6.44, 4.09], [5.51, 3.19, 4.12], [5.49, 5.38, 7.21], [3.63, 8.74, 7.39], [-0.12, 2.07, 7.26], [-1.93, 5.3, 7.19], [3.65, 2.08, 7.32], [1.84, 5.34, 7.21], [7.32, 2.04, 7.0], [7.88, 4.3, 9.81], [5.88, 7.49, 10.46], [2.28, 1.2, 10.57], [0.02, 4.76, 10.56], [5.91, 0.99, 10.4], [3.89, 4.36, 10.59], [2.16, 7.9, 9.82], [4.8, 8.41, 12.85], [6.31, 6.24, 12.87], [7.9, 4.02, 12.66], [2.06, 8.11, 12.68], [3.61, 5.85, 12.98], [5.14, 3.75, 12.96], [6.77, 1.48, 12.85], [0.88, 5.61, 12.94], [2.55, 3.47, 12.98], [4.06, 1.22, 12.9], [-1.85, 5.44, 12.53], [-0.22, 3.26, 12.86], [1.33, 0.99, 12.91], [6.24, 7.81, 14.93], [7.82, 5.54, 14.9], [9.38, 3.26, 14.9], [3.45, 7.58, 14.93], [5.1, 5.31, 14.99], [6.72, 3.03, 14.92], [0.73, 7.29, 14.92], [2.28, 5.01, 15.02], [3.94, 2.72, 15.01], [5.53, 0.48, 14.93], [-0.48, 4.77, 14.98], [1.13, 2.49, 14.97], [2.76, 0.25, 14.94], [4.76, 8.44, 17.08], [6.38, 6.24, 17.05], [7.99, 3.93, 17.04], [9.52, 1.72, 17.05], [3.6, 5.99, 16.96], [5.26, 3.68, 16.96], [6.8, 1.44, 17.08], [0.81, 5.68, 17.05], [2.44, 3.38, 16.97], [4.09, 1.13, 17.05], [-1.89, 5.44, 17.12], [-0.3, 3.17, 17.08], [10.66, 4.14, 17.05], [-5.67, 5.41, 0.37], [-0.04, 2.14, 0.37], [-1.91, 5.41, 0.13], [3.75, 2.18, 0.18], [1.85, 5.39, 0.17], [-0.04, 8.65, 0.37], [5.58, 5.42, 0.18], [9.36, 3.23, 1.82], [-1.9, 3.24, 1.82], [-3.79, 6.46, 1.84], [1.83, 3.27, 1.81], [-0.07, 6.48, 1.8], [5.56, 3.2, 1.81], [3.76, 6.48, 1.82], [-3.81, 4.29, 3.32], [1.84, 1.04, 3.37], [-0.06, 4.28, 3.31], [-1.96, 7.53, 3.31], [3.68, 4.32, 3.32], [1.82, 7.55, 3.36], [7.43, 4.28, 3.37], [3.69, 8.66, 4.95], [-0.06, 2.12, 4.91], [-1.94, 5.36, 4.88], [3.64, 2.09, 4.94], [1.82, 5.36, 4.89], [7.44, 2.12, 4.75], [5.56, 5.37, 4.88], [-1.97, 3.18, 6.4], [-3.82, 6.43, 6.45], [1.8, 3.18, 6.44], [-0.08, 6.34, 6.37], [5.43, 3.19, 6.4], [3.69, 6.52, 6.42], [9.27, 3.18, 6.34], [5.61, 7.53, 8.02], [-0.0, 4.27, 8.08], [5.57, 0.96, 7.99], [3.69, 4.27, 8.09], [1.72, 7.52, 7.68], [7.34, 4.2, 7.68], [0.83, 1.35, 9.01], [-1.8, 5.36, 9.41], [4.03, 2.23, 9.6], [1.97, 5.5, 9.49], [7.56, 2.1, 9.21], [5.74, 5.37, 9.49], [4.16, 8.87, 9.57], [7.8, 6.26, 10.91], [4.03, -0.1, 10.99], [1.6, 3.3, 10.9], [0.53, 6.95, 11.04], [6.16, 3.25, 10.94], [3.78, 6.76, 10.9], [9.55, 3.35, 11.05]]}, "run_times": ["search for forms and paths on the learned potential PET-MAD (156 atoms): 8,302 s on 16 vCPUs (Intel Xeon).", "r²SCAN relaxations of forms, paths and saddles in the DFT code, 25 runs (95 to 156 atoms): 194 to 6,676 s each on 8 vCPUs (AMD EPYC, Intel Xeon).", "search for forms and paths on the learned potential PET-MAD, 9 runs (95 to 156 atoms): 2 to 923 s each on 8 vCPUs (AMD EPYC, Intel Xeon).", "r²SCAN single point, with a search for lower electronic states, in the DFT code, 12 runs (156 atoms): 745 to 2,505 s each on 16 vCPUs (AMD EPYC, AMD EPYC 9755, Intel Xeon, Intel Xeon 6975P-C).", "PBEsol stresses of the perfect crystal, for its lattice, in the DFT code (3 atoms): 6 s on 16 vCPUs (AMD EPYC).", "PBEsol single point, with a search for lower electronic states, in the DFT code (156 atoms): 572 s on 16 vCPUs (Intel Xeon).", "PBEsol single point, with a search for lower electronic states, in the DFT code, 2 runs (156 atoms): 27 to 36 s each on one H100.", "RPBE stresses of the perfect crystal, for its lattice, in the DFT code (3 atoms): 6 s on 16 vCPUs (AMD EPYC).", "RPBE single point, with a search for lower electronic states, in the DFT code, 2 runs (156 atoms): 28 to 39 s each on one H100.", "RPBE single point, with a search for lower electronic states, in the DFT code (156 atoms): 394 s on 16 vCPUs (Intel Xeon).", "r²SCAN single point, with a search for lower electronic states, in the DFT code, 5 runs (95 to 157 atoms): 28 to 53 s each on one H200.", "PBEsol single point, with a search for lower electronic states, in the DFT code (157 atoms): 27 s on one H200.", "RPBE single point, with a search for lower electronic states, in the DFT code (157 atoms): 34 s on one H200.", "r²SCAN single point, with a search for lower electronic states, in the DFT code, 7 runs (95 to 96 atoms): 327 to 537 s each on 8 vCPUs (AMD EPYC).", "r²SCAN single point, with a search for lower electronic states, in the DFT code, in which at least one calculation stopped for want of memory, 4 runs (95 atoms): 444 to 504 s each on 8 vCPUs (AMD EPYC).", "PBEsol single point, with a search for lower electronic states, in the DFT code, 3 runs (95 to 96 atoms): 125 to 149 s each on 8 vCPUs (AMD EPYC).", "RPBE single point, with a search for lower electronic states, in the DFT code, 3 runs (95 to 96 atoms): 136 to 151 s each on 8 vCPUs (AMD EPYC).", "r²SCAN relaxation (95 atoms): 125 s on 8 vCPUs (Intel Xeon).", "r²SCAN relaxation (323 atoms): 18 s on one H100.", "r²SCAN single point, with a search for lower electronic states, in the DFT code, 2 runs (323 to 324 atoms): 81 to 86 s each on one H100."]}